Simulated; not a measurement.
{"property": "segregation of a dopant, solute or vacancy to a planar fault", "host": "HfN", "host_structure": "rock-salt", "fault": "coherent twin boundary through the cations on (1 1 1)", "guest": "Si on a site of N", "series": ["Guests on sites of N at the coherent twin boundary through the cations on (1 1 1) in rock-salt HfN"], "definition": "A segregation energy is that of the cell with the guest at a site, less that with it at the reference, 9.2 Å from the fault's middle. A negative one means that the fault binds the guest. The crystal is mirrored across the boundary.", "method": "r²SCAN, with plane waves and PAW, in a fixed periodic cell of 252 sites, in which the faults lie 18 Å apart and the guest 9.6 Å from its images. The learned potential PET-MAD, which knows no charge, relaxed 12 starts, with the guest or its neighbours pushed off each site. r²SCAN relaxed every atom, from each ideal site, keeping each start's symmetry. The plane waves faded out smoothly about a cutoff of 510 eV, with Gaussian smearing of 0.2 eV, and energies are taken to zero width. It was relaxed on 3×3×1 k-points, and its energy is on 8×8×2. The DFT code's search for lower electronic states ran on each final structure, on the coarser mesh, and included magnetic ones. PBEsol and RPBE repeated the main sites as single points on r²SCAN's structures, at 480 and 480 eV. The structures were scaled by 0.995 for PBEsol and 1.011 for RPBE, which brings the pure host to that functional's own volume. There is no spin–orbit coupling, and no vibration or temperature. Neighbours are listed out to 2.76 Å, or to 1.22 times the nearest one's distance if that is more.", "known_errors": "These segregation energies haven't been checked against measurements. Wider or longer cells, or denser k-meshes, moved the energies of ten substitutional solutes in nonmagnetic elemental metals by 0.005 eV (5%) on average, and at most by 0.02. Larger cells weren't tried in compounds. A search with three times the starts and no symmetry changed one of 13 cases drawn at random, none of them an interstitial, by over 0.01 eV. That was Ni in TiN, by 0.06, which can leave its site in several directions. A metal's expansion is an estimate, corrected by the finer mesh's stress and a guessed stiffness, and can differ by 0.05 Å from its relaxed structure's.", "doubts": ["Some of these results are doubtful; see the notes after them."], "segregation_energy_on_the_site_nearest_the_fault's_middle_eV": {"r2SCAN": -0.366, "PBEsol": -0.399, "RPBE": -0.375}, "agreement": "The methods agree on the sign. They span 0.033, or 9% of their mean size.", "sites": [{"height_ang": -1.39, "segregation_energy_eV": {"r2SCAN": -0.366, "PBEsol": -0.399, "RPBE": -0.375}, "r2SCAN": {"without_the_guest": {"neighbours_ang": "3 Hf at 2.235, 3 Hf at 2.313", "bader_charge_e": -1.96}, "neighbours_ang": "3 Hf at 2.411, 3 Hf at 2.421, 1 N at 2.724", "move_off_the_site_ang": 0.17, "bader_charge_e": -1.76, "segregation_on_the_coarser_mesh_eV": -0.371}}, {"height_ang": -3.94, "segregation_energy_eV": {"r2SCAN": 0.005, "PBEsol": -0.035, "RPBE": -0.017}, "r2SCAN": {"without_the_guest": {"neighbours_ang": "3 Hf at 2.255, 3 Hf at 2.279", "bader_charge_e": -2.02}, "neighbours_ang": "6 Hf at 2.409", "move_off_the_site_ang": 0.03, "bader_charge_e": -1.79, "segregation_on_the_coarser_mesh_eV": 0.029}}, {"height_ang": -6.58, "segregation_energy_eV": {"r2SCAN": -0.056}, "r2SCAN": {"without_the_guest": {"neighbours_ang": "6 Hf at 2.258", "bader_charge_e": -2.03}, "neighbours_ang": "6 Hf at 2.400", "move_off_the_site_ang": 0.02, "bader_charge_e": -1.82, "segregation_on_the_coarser_mesh_eV": -0.072}}, {"height_ang": -9.18, "role": "the reference", "stands_at_eV": 0.0, "r2SCAN": {"without_the_guest": {"neighbours_ang": "6 Hf at 2.265", "bader_charge_e": -2.02}, "neighbours_ang": "6 Hf at 2.401", "move_off_the_site_ang": 0.0, "bader_charge_e": -1.82}}], "change_in_the_fault's_energy_for_each_percent_of_those_sites_mJ_per_m2": {"about": "It's an estimate for dilute guests spread at random, with no segregation. One part sums the energies on the 4 atomic planes of N nearest the fault, and is uncertain by about 4.0, from the reference alone. The other is from the fault's own stress, as each per cent changes the lattice by +0.194%, taken as alike along all axes.", "r2SCAN": -1.1, "its_parts": {"from_the_sites": -13.1, "from_the_lattice": 11.9}}, "relaxation_volume_at_the_reference_from_the_cell's_pressure_r2SCAN_ang3": 13.6, "clean_fault_r2SCAN": {"energy_mJ_per_m2": -98.4, "expansion_along_the_normal_ang": 0.09, "volume_for_each_site_ang3": 11.64}, "perfect_crystal_r2SCAN": {"space_group": "Fm-3m (225)", "unstrained_cell_to_which_the_indices_refer": {"a_ang": 4.526, "b_ang": 4.526, "c_ang": 4.526, "alpha": 90.0, "beta": 90.0, "gamma": 90.0}, "bulk_modulus_at_fixed_shape_and_sites_GPa": 282}, "structures_r2SCAN": {"about": "The atoms are those nearest the guest, in Å from it, with z along the fault's normal.", "cell_ang": [[9.6, 0.0, 0.0], [-4.8, 8.314, 0.0], [0.0, 0.0, 36.737]], "at_a_height_of_-1.39_ang": ["Si 0.000 0.000 0.000", "Hf 1.766 1.020 1.286", "Hf 0.000 -2.039 1.286", "Hf -1.766 1.020 1.286", "Hf 1.652 -0.954 -1.491", "Hf 0.000 1.908 -1.491", "Hf -1.652 -0.954 -1.491", "N 0.000 0.000 2.724", "N 1.625 2.819 -0.165", "N -1.629 -2.817 -0.165", "N 3.254 -0.002 -0.165", "N 1.629 -2.817 -0.165", "N -3.254 -0.002 -0.165", "N -1.625 2.819 -0.165", "N 1.628 0.940 -2.785", "N 0.000 -1.880 -2.785", "N -1.628 0.940 -2.785", "Hf 3.210 -1.854 1.230", "Hf 0.000 3.707 1.230", "Hf -3.210 -1.854 1.230", "Hf 3.191 1.842 -1.440", "Hf 0.000 -3.685 -1.440", "Hf -3.191 1.842 -1.440", "Hf 0.000 0.000 -4.064", "N 1.588 2.804 2.648", "N -1.634 -2.778 2.648", "N 3.223 -0.026 2.648", "N 1.634 -2.778 2.648", "N -3.223 -0.026 2.648", "N -1.588 2.804 2.648"], "at_the_reference": ["Si 0.000 0.000 0.000", "Hf 1.691 0.976 1.397", "Hf 0.000 -1.952 1.397", "Hf 1.691 -0.976 -1.397", "Hf -1.691 0.976 1.397", "Hf 0.000 1.952 -1.397", "Hf -1.691 -0.976 -1.397", "N 1.627 2.819 0.000", "N -1.627 -2.819 0.000", "N 3.255 0.000 0.000", "N 1.627 -2.819 0.000", "N -3.255 0.000 0.000", "N -1.627 2.819 0.000", "N 1.623 0.937 -2.677", "N 1.623 -0.937 2.677", "N 0.000 -1.874 -2.677", "N 0.000 1.874 2.677", "N -1.623 0.937 -2.677", "N -1.623 -0.937 2.677", "Hf 3.185 1.839 -1.317", "Hf 0.000 -3.678 -1.317", "Hf -3.185 1.839 -1.317", "Hf 3.185 -1.839 1.317", "Hf 0.000 3.678 1.317", "Hf -3.185 -1.839 1.317", "Hf 0.000 0.000 3.920", "Hf 0.000 0.000 -3.920"]}, "notes_on_the_results": {"doubts": ["The two farthest sites differ by 0.056 eV, or 15% of the largest energy near the fault, so the reference is that uncertain."]}, "run_times": ["r²SCAN relaxation of the perfect crystal, in the DFT code (2 atoms): 21 s on 8 vCPUs (AMD EPYC).", "a search of a boundary's structures on the learned potential PET-MAD (28 atoms): 53 s on 16 vCPUs (AMD EPYC).", "r²SCAN relaxation of a fault, with single points of it and of the perfect crystal, in the DFT code (28 atoms): 845 s on 16 vCPUs (AMD EPYC).", "a search of a guest's sites and forms on the learned potential PET-MAD (252 atoms): 75 s on 16 vCPUs (Intel Xeon).", "r²SCAN runs of the wide cell without a guest, in the DFT code, 2 runs (252 atoms): 173 to 1,404 s each on 16 vCPUs (AMD EPYC).", "r²SCAN relaxation and single point of a guest at one site, in the DFT code, 4 runs (252 atoms): 2,770 to 5,350 s each on 32 vCPUs (AMD EPYC, Intel Xeon).", "PBEsol search for the perfect crystal's volume, in the DFT code (2 atoms): 9 s on 8 vCPUs (AMD EPYC).", "PBEsol single points on r²SCAN's structures, in the DFT code (252 atoms): 2,324 s on 16 vCPUs (AMD EPYC 9755).", "PBEsol single points on r²SCAN's structures, in the DFT code, 2 runs (252 atoms): 71 s each on one H100.", "RPBE search for the perfect crystal's volume, in the DFT code (2 atoms): 13 s on 8 vCPUs (AMD EPYC).", "RPBE single points on r²SCAN's structures, in the DFT code (252 atoms): 2,192 s on 16 vCPUs (Intel Xeon).", "RPBE single points on r²SCAN's structures, in the DFT code, 2 runs (252 atoms): 71 to 73 s each on one H100."]}